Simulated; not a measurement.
{"material": "amorphous Ge₂₆Si₆S₃₇.₄Se₃₀.₆", "family": "chalcogenide glasses", "design": {"Ge": 26, "As": 0, "Sb": 0, "Si": 6, "Ga": 0, "chalcogens": {"S": 55, "Se": 45}}, "nominal_atomic_percent": {"Ge": 26, "Si": 6, "S": 37.4, "Se": 30.6}, "method": "One small cell of this glass, which a learned potential quenched from the melt. r²SCAN-D3 in the DFT code relaxed the atoms without spin, in a cell whose volume the potential had set, and HSE06 was run on the result. A gap lies between a cell's highest filled and lowest empty levels at Γ. The gap without tail states leaves about four orbitals per hundred atoms out of each band. The formation energy is from the elements' crystals, with no correction. The quench is many orders of magnitude faster than any real melt's, and the glass has no hydrogen or pores, so a deposited film may be denser or lighter. This composition may crystallise or unmix when it is really melted. In tests r²SCAN-D3 lowered the potential's resting cells by 20 to 75 meV/atom, so the potential's structures are approximate.", "check_against_measurements": "None of these values has been checked against measurements.", "atoms_in_the_cell": {"Ge": 21, "S": 30, "Se": 25, "Si": 5}, "shows_crystalline_order": false, "formation_energy_ev_per_atom": -0.3, "r2scan_gap_ev": 1.716, "r2scan_gap_without_tail_states_ev": 2.362, "hse06_gap_ev": 2.275, "hse06_gap_without_tail_states_ev": 3.037, "relaxation": {"converged": true, "steps": 20, "energy_change_ev": -1.132, "largest_force_left_ev_per_angstrom": 0.046}, "structure_from_the_learned_potential": {"cubic_cell_side_angstrom": 13.719, "positions_angstrom": {"Ge": [[12.141, 5.703, 13.186], [2.564, 11.874, 1.103], [12.296, 7.416, 10.199], [1.638, 8.091, 8.786], [6.244, 5.81, 11.774], [5.303, 11.741, 3.727], [0.802, 9.597, 3.125], [1.572, 3.535, 0.727], [9.41, 5.167, 4.266], [9.747, 13.244, 13.253], [0.203, 2.12, 5.29], [7.929, 12.599, 5.705], [3.038, 9.495, 5.781], [1.955, 7.34, 5.483], [9.926, 6.939, 7.351], [3.66, 3.08, 11.656], [7.493, 11.226, 12.002], [13.049, 12.209, 1.128], [6.807, 3.093, 9.893], [11.134, 0.302, 5.962], [2.058, 4.174, 4.252]], "S": [[11.078, 7.295, 12.041], [5.587, 10.132, 12.302], [13.606, 4.289, 4.828], [1.968, 12.202, 12.644], [7.663, 4.316, 5.374], [7.551, 11.778, 3.679], [8.426, 1.261, 12.761], [8.396, 11.646, 0.282], [0.18, 1.68, 7.484], [10.657, 4.032, 13.483], [9.532, 4.979, 8.354], [8.626, 9.539, 11.095], [1.076, 13.117, 2.195], [6.032, 7.329, 10.159], [5.233, 1.78, 10.757], [13.673, 11.763, 12.707], [3.184, 5.461, 5.695], [7.211, 7.155, 13.27], [7.757, 7.389, 7.014], [2.315, 1.975, 4.564], [12.875, 5.319, 9.573], [8.761, 5.953, 2.258], [10.571, 3.491, 3.316], [4.539, 13.2, 5.258], [10.428, 12.933, 11.14], [7.022, 12.747, 10.432], [12.529, 0.723, 4.265], [7.788, 4.277, 11.478], [2.688, 6.26, 9.556], [0.709, 7.418, 3.617]], "Se": [[8.657, 1.793, 9.078], [0.184, 7.439, 7.046], [11.709, 1.637, 7.854], [11.384, 11.698, 6.399], [3.276, 9.711, 8.148], [5.894, 12.8, 6.951], [4.189, 5.163, 12.655], [11.289, 0.122, 1.188], [13.469, 2.674, 1.629], [2.959, 1.823, 13.537], [0.834, 5.494, 12.746], [10.984, 8.608, 8.608], [12.248, 6.395, 1.701], [12.378, 10.259, 2.322], [4.761, 12.604, 1.557], [1.374, 10.973, 4.985], [4.987, 9.475, 4.446], [1.817, 3.003, 10.144], [2.394, 9.543, 1.365], [5.801, 4.395, 8.187], [10.999, 6.63, 5.289], [8.954, 0.973, 5.343], [9.209, 11.177, 7.124], [2.847, 4.935, 2.162], [0.378, 8.9, 10.602]], "Si": [[6.854, 8.529, 11.706], [10.538, 4.882, 1.708], [1.101, 5.133, 10.429], [8.629, 0.365, 10.838], [7.698, 5.278, 7.29]]}}, "structure_relaxed_by_dft": {"cubic_cell_side_angstrom": 13.719, "positions_angstrom": {"Ge": [[12.027, 5.876, 13.162], [3.045, 11.783, 1.033], [12.029, 7.407, 10.029], [1.39, 8.366, 8.719], [6.24, 5.687, 11.769], [5.523, 11.724, 3.851], [0.927, 9.748, 3.013], [1.571, 3.256, 1.117], [9.07, 4.948, 4.134], [10.151, 13.132, 13.004], [0.39, 2.17, 5.644], [8.046, 12.711, 5.85], [3.008, 9.644, 5.783], [1.898, 7.532, 5.393], [9.469, 6.775, 7.212], [3.495, 3.134, 11.716], [7.586, 11.091, 12.222], [13.525, 12.307, 0.86], [6.535, 2.869, 9.837], [11.304, 0.322, 6.114], [2.08, 4.274, 4.491]], "S": [[10.882, 7.325, 11.908], [5.77, 9.933, 12.766], [13.677, 4.32, 5.177], [2.597, 12.098, 12.563], [7.325, 4.066, 5.206], [7.753, 11.755, 3.859], [8.81, 1.205, 12.719], [8.904, 11.526, 0.239], [0.196, 1.634, 7.792], [10.717, 4.062, 13.415], [9.219, 4.754, 8.132], [8.492, 9.528, 10.924], [1.529, 13.156, 1.969], [5.916, 7.265, 10.235], [4.946, 1.68, 10.837], [0.687, 11.356, 12.715], [3.291, 5.801, 5.589], [7.34, 6.943, 13.204], [7.272, 7.139, 6.926], [2.534, 2.158, 5.043], [12.82, 5.37, 9.508], [8.422, 5.668, 2.132], [10.528, 3.477, 3.265], [4.785, 13.401, 5.112], [10.332, 12.74, 10.775], [6.81, 12.698, 10.924], [12.875, 0.651, 4.56], [7.66, 4.087, 11.303], [2.491, 6.723, 9.762], [0.707, 7.572, 3.512]], "Se": [[8.238, 1.457, 8.982], [0.113, 7.637, 6.9], [11.721, 1.861, 7.875], [11.384, 11.706, 6.509], [3.129, 9.899, 8.152], [5.941, 12.977, 6.939], [4.239, 5.062, 12.837], [11.947, 0.347, 0.507], [13.414, 2.622, 2.02], [2.535, 1.737, 13.358], [0.667, 5.762, 12.776], [10.678, 8.415, 8.365], [11.863, 6.606, 1.653], [12.586, 10.5, 2.095], [5.192, 12.524, 1.62], [1.447, 11.149, 4.865], [5.135, 9.573, 4.763], [1.863, 3.365, 10.018], [2.714, 9.514, 1.501], [5.493, 4.103, 8.116], [10.479, 6.603, 5.114], [9.193, 0.984, 5.32], [9.255, 11.494, 7.479], [2.911, 4.752, 2.305], [13.557, 9.187, 10.3]], "Si": [[6.877, 8.422, 11.736], [10.359, 4.869, 1.643], [0.989, 5.407, 10.505], [8.555, 0.206, 10.864], [7.345, 5.014, 7.128]]}}, "run_times": ["a learned potential's quench at 0.5 K/ps in LAMMPS, 4 melts to a run, 4 runs (399 to 401 atoms): 4,476 to 5,043 s each on 4 vCPUs (Intel Xeon).", "a learned potential's quench of 6 small cells in LAMMPS (81 atoms): 229 s on 4 vCPUs (AMD EPYC).", "r²SCAN-D3 relaxation, 6 runs (79 to 82 atoms): 95 to 270 s each on 16 vCPUs (AMD EPYC).", "r²SCAN-D3 single point, 6 runs (79 to 82 atoms): 13 to 20 s each on 16 vCPUs (AMD EPYC).", "HSE06 single point, 6 runs (79 to 82 atoms): 21 to 45 s each on 16 vCPUs (AMD EPYC)."]}